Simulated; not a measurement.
{"formula": "Na2Se3", "space_group": "Pnma", "property": "band gap", "method": {"name": "HSE06, without phonons or spin–orbit coupling, but for the values that name the coupling", "program": "dft", "known_error": "In our tests on 150 semiconductors to which it gave 1 to 4 eV, HSE06 missed the measured gap by 0.3 eV on average, and was up to about 1 eV too narrow in ionic ones."}, "notes": ["HSE06's band edges were sought on its k-mesh, at points where the ground state's bands lie at or near their edges, and where its own levels pointed to a narrower gap. So a place that symmetry doesn't fix is usually taken from those bands, and is only rough.", "Coordinates of k are in the reciprocal axes of the conventional cell."], "caution": "The crystal's structure or ground state is in some doubt; see the notes after the results.", "structure": {"cell": {"a": 14.012, "b": 8.409, "c": 4.204}, "sites": [["Na", "8d", 0.1216, 0.0265, 0.2003], ["Se", "4c", 0.0204, 0.25, 0.647], ["Se", "4c", 0.2455, 0.25, 0.843], ["Se", "4c", 0.3813, 0.25, 0.197]], "relaxed_in": "r²SCAN", "starting_structure": "a guess, made by putting other elements into another crystal's structure, and relaxing or resizing it with learned potentials"}, "values": {"band_gap_eV": 1.4, "gap_type": "indirect", "valence_top_at": "near k = (0.22, 0, 0)", "conduction_bottom_at": "near k = (0, 0, 0.21)", "least_direct_gap_eV": 1.62, "least_direct_gap_at": "Γ", "band_gap_with_spin_orbit_eV": 1.39}, "ground_state": {"method": "r²SCAN", "program": "dft", "energy_above_hull_meV_per_atom": 0, "band_gap_eV": 0.8, "magnetic_order": "none"}, "notes_on_the_results": {"notes": ["The gap with spin–orbit coupling is HSE06's, less the 0.01 eV that the coupling takes from the gap in r²SCAN on this structure.", "The remaining notes are on the crystal's structure and ground state.", "Learned potentials relaxed some other structures of this formula and put them higher, and DFT didn't calculate them, so one may still be lower."]}, "run_times": {"this_property": ["HSE06 single point with band energies (20 atoms, 32 k-points, bands at 4 k-points): 44 s on 32 vCPUs (Intel Xeon).", "r²SCAN+SOC single point with band energies (20 atoms, 36 k-points, with a search for the band edges over many further k-points): 81 s on 16 vCPUs (Intel Xeon).", "Together these used 45 vCPU-minutes.", "Of these, the runs added for a study of the band edges with spin–orbit coupling (methods run: r²SCAN+SOC) used 22 vCPU-minutes.", "A calculation may also rest on runs that weren't added for it."]}}